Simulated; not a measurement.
{"property": "cleavage with guests", "host": "TiN", "host_structure": "rock-salt", "plane": "(1 0 0)", "guest": "Si on N sites", "coverage": "2.79 per nm², which is 1 in 4 of the plane's own cells", "series": ["The cleavage of rock-salt TiN on (1 0 0), with guests on N sites, 1 in 4 cells", "The cleavage of rock-salt TiN on (1 0 0), with Si on N sites"], "definition": "The guests lie in an ordered sheet at the cut. The work of separation is the energy to part the crystal at a cut, per unit area, and so is the sum of the two new faces' energies. The rigid one moves the two sides apart with no atom relaxed, and the traction is its slope with the opening. The relaxed work's change for each guest is the guest's energy on the new face less that in the crystal, which is the segregation energy in Rice and Wang's theory of embrittlement. A negative one weakens the crystal. The number of guests is fixed, as in a fast fracture, and every cell is neutral. The relaxed work takes them from their lowest form in the crystal to their lowest on a face, and the rigid one parts the crystal as it has relaxed around them. The rigid values are those of one cut. The cut one layer further along, or one that leaves the guests on the other half, can be weaker. Other defects of the same atoms in the crystal, such as an interstitial guest beside a vacancy, weren't searched, and may be lower. The z axis is the plane's normal, so a slab's upper face is (1 0 0).", "method": "r²SCAN in VASP 6.6.1 (a patched build), on 48 sites that are 12.7 Å thick, in a cell of 5.98 × 5.98 Å, with about 12.5 Å of vacuum once they're apart. The learned potential PET-MAD ranked the plane's cuts, of which r²SCAN's lowest was taken, and searched the clean faces for a reconstruction in this cell. It then relaxed the guest from the faces' outermost N sites, and from each sort of N site in the crystal, in 22 relaxations. r²SCAN relaxed the lowest forms, and every value and structure here is DFT's. In the crystal the plane's lattice and the cell's lean were held, and its height relaxed on the coarser mesh, so the traction at no opening isn't quite zero. The guest was given no moment of its own in its relaxations. In the guest's relaxations, the host's own atoms were given moments only on a face whose clean form has some. Proposed forms in which a layer peels off were left out, since in a metastable crystal they begin another phase. So were clean faces on which the search's heat or hard shakes had put an atom on another element's site, or sunk one metal below another, which takes diffusion. The slab's middle, with 16 of its atoms, was held as in the crystal. The rest was relaxed on 16 k-points, and the energy is on 49 k-points, with Methfessel–Paxton smearing of 0.2 eV and, where its faces differ, a dipole correction. A relaxation had that only if the slab has a gap and its two vacuum levels differ by over 1 eV. The closed cell has the same points in the plane, and its cut was opened by lengthening its third vector, with fewer points along that as it opens, which can move the curve's tail by up to 3% of the work. All values are from plane waves to 600 eV and the PAW datasets Ti_sv_GW, N_GW_new and Si. Stresses were corrected for the basis's Pulay stress. Moments, parallel on each face, were tried on any d elements among the atoms that lose bonds, and then also on any C or N that loses about three or more. A magnetic state is given if it's over 4 meV lower, so where moments are just setting in, a traction can be too high by a few per cent of the peak. PBEsol, RPBE and r²SCAN+rVV10 repeated the key energies, and the traction at r²SCAN's peak, as single points on its structures, strained to their own lattices, but for r²SCAN+rVV10, which is on r²SCAN's. The other functionals had the starting moments of r²SCAN's magnetic states, and tried no others. Bader's charges are from critic2. Neighbours are listed out to 2.58 Å, or to 1.22 times the nearest one's distance if that is more, and gaps are those on the k-mesh. There is no spin–orbit coupling, zero-point motion or temperature.", "known_errors": "Values of this sort haven't been checked against measurements. In a few tests, a finer k-mesh, a thicker slab or single points in a second code, our DFT code, moved a guest's change in the relaxed work by about 0.01 eV, or under 1% of its cell's work. A harder search of 9 random cases moved none by over 0.01 eV. Those forms are included, but a face, or a guest on a site, may have a lower one too. The changes in the rigid work and the traction depend far more on the guest's form, and on how it lies to the cut: with N in AlN, two equally low forms give the first as 0.0 and −1.0 eV. ", "change_in_the_relaxed_work_eV_per_guest": {"r2SCAN": -4.35, "PBEsol": -3.99, "RPBE": -3.8, "r2SCAN+rVV10": -4.38}, "agreement_on_that_change": "The methods agree on the sign. They span 0.58 eV, or 14% of their mean size.", "change_in_the_relaxed_work_percent": {"r2SCAN": -65.7, "PBEsol": -60.8, "RPBE": -81.7, "r2SCAN+rVV10": -54.8}, "change_in_the_rigid_work_eV_per_guest": {"r2SCAN": -1.37, "PBEsol": -1.2, "RPBE": -1.15, "r2SCAN+rVV10": -1.39}, "change_in_the_peak_traction_percent": {"r2SCAN": -17.8, "PBEsol": -16.3, "RPBE": -18.4, "r2SCAN+rVV10": -17.0}, "agreement_on_the_traction's_change": "The methods agree on the sign. They span 2.1 percentage points, or 12% of their mean size.", "relaxed_work_of_separation_J_per_m2": {"with_guests": {"r2SCAN": 1.013, "PBEsol": 1.168, "RPBE": 0.375, "r2SCAN+rVV10": 1.616}, "clean": {"r2SCAN": 2.96, "PBEsol": 2.98, "RPBE": 2.04, "r2SCAN+rVV10": 3.58}}, "peak_traction_GPa": {"with_guests": {"r2SCAN": 26.3, "PBEsol": 28.1, "RPBE": 22.0, "r2SCAN+rVV10": 28.2}, "clean": {"r2SCAN": 32.0, "PBEsol": 33.5, "RPBE": 26.9, "r2SCAN+rVV10": 34.0}}, "cut": {"bonds_broken_in_the_cell": "8 Ti–N of 2.12 Å", "outermost_atoms": "4 Ti + 4 N on both faces", "gap_between_its_atomic_planes_ang": 2.12}, "perfect_crystal_r2SCAN": {"space_group": "Fm-3m (225)", "conventional_cell_to_which_the_indices_refer": {"a_ang": 4.231}, "atoms": [{"element": "Ti", "neighbours_ang": "6 N at 2.116", "bader_charge_e": 1.83}, {"element": "N", "neighbours_ang": "6 Ti at 2.116", "bader_charge_e": -1.83}]}, "guest_in_the_crystal_r2SCAN": {"distance_from_the_cut's_middle_ang": 1.09, "neighbours_ang": "4 Ti at 2.248, 2 Ti at 2.318", "bader_charge_e": -1.12, "expansion_along_the_normal_on_the_coarser_mesh_ang": 0.2, "that_on_the_finer_mesh_estimated_from_its_remaining_stress_ang": 0.16, "starts_on_the_coarser_mesh": [{"start": "one of the search's", "ended": "as the one given"}], "structure": {"cell_ang": [[5.984, 0.0, 0.0], [0.0, 5.984, 0.0], [0.0, 0.0, 12.894]], "atoms_ang": ["Ti 2.992 2.992 1.105", "N -1.507 1.485 1.115", "Ti 4.487 4.489 3.248", "N 0.000 2.992 3.292", "Ti 5.984 5.984 5.373", "N 1.501 4.493 5.373", "Ti 7.481 7.479 7.497", "N 2.992 5.984 7.498", "Ti 8.976 8.976 9.640", "N 4.477 7.469 9.630", "Ti 10.379 10.566 11.820", "Ti 2.992 5.984 1.113", "N -1.507 4.499 1.115", "Ti 4.487 7.479 3.248", "N 0.000 5.984 3.238", "Ti 5.984 8.976 5.373", "N 1.501 7.475 5.373", "Ti 7.481 10.473 7.497", "N 2.992 8.976 7.507", "Ti 8.976 11.968 9.633", "N 4.477 10.483 9.630", "Ti 10.379 13.371 11.820", "N 5.984 11.968 11.820", "Ti 5.984 2.992 1.243", "N 1.507 1.485 1.115", "Ti 7.481 4.489 3.248", "N 2.992 2.992 3.238", "Ti 8.976 5.984 5.373", "N 4.483 4.493 5.373", "Ti 10.471 7.479 7.497", "N 5.984 5.984 7.507", "Ti 11.968 8.976 9.502", "N 7.491 7.469 9.630", "Ti 13.558 10.566 11.820", "N 8.976 8.976 11.820", "Ti 5.984 5.984 1.105", "N 1.507 4.499 1.115", "Ti 7.481 7.479 3.248", "N 2.992 5.984 3.247", "Ti 8.976 8.976 5.373", "N 4.483 7.475 5.373", "Ti 10.471 10.473 7.497", "N 5.984 8.976 7.453", "Ti 11.968 11.968 9.640", "N 7.491 10.483 9.630", "Ti 13.558 13.371 11.820", "N 8.976 11.968 11.820", "Si 5.984 8.976 11.820"]}}, "guest_on_a_face_r2SCAN": {"face": "upper", "height_over_the_host's_outermost_atom_ang": 1.06, "neighbours_ang": "4 Ti at 2.509", "bader_charge_e": -1.28, "work_function_eV": {"upper_face": 4.28, "lower_face": 2.74}, "starts_on_the_coarser_mesh": [{"start": "one of the search's", "ended": "as the one given"}], "structure": {"cell_ang": [[5.984, 0.0, 0.0], [0.0, 5.984, 0.0], [0.0, 0.0, 23.1]], "atoms_ang": ["Ti 2.993 2.992 6.366", "N -1.495 1.496 6.204", "Ti 4.488 4.488 8.376", "N 0.001 2.992 8.366", "Ti 5.985 5.984 10.481", "N 1.497 4.488 10.481", "Ti 7.481 7.480 12.597", "N 2.993 5.984 12.597", "Ti 8.977 8.976 14.700", "N 4.490 7.481 14.736", "Ti 10.423 10.521 16.762", "Ti 2.993 5.984 6.374", "N -1.495 4.487 6.204", "Ti 4.488 7.479 8.376", "N 0.001 5.984 8.355", "Ti 5.985 8.976 10.481", "N 1.497 7.480 10.481", "Ti 7.481 10.472 12.597", "N 2.993 8.976 12.597", "Ti 8.977 11.968 14.662", "N 4.490 10.470 14.736", "Ti 10.423 13.414 16.762", "N 5.985 11.968 16.771", "Ti 5.985 2.992 6.371", "N 1.496 1.496 6.204", "Ti 7.482 4.488 8.376", "N 2.993 2.992 8.355", "Ti 8.977 5.984 10.481", "N 4.489 4.488 10.481", "Ti 10.473 7.480 12.597", "N 5.985 5.984 12.597", "Ti 11.969 8.976 14.652", "N 7.480 7.481 14.736", "Ti 13.515 10.521 16.762", "N 8.977 8.976 16.771", "Ti 5.985 5.984 6.366", "N 1.496 4.487 6.204", "Ti 7.482 7.479 8.376", "N 2.993 5.984 8.365", "Ti 8.977 8.976 10.481", "N 4.489 7.480 10.481", "Ti 10.473 10.472 12.597", "N 5.985 8.976 12.597", "Ti 11.969 11.968 14.700", "N 7.480 10.470 14.736", "Ti 13.515 13.414 16.762", "N 8.977 11.968 16.938", "Si 5.985 8.976 17.993"]}}, "clean_slab_r2SCAN": {"work_function_eV": 2.76, "largest_move_from_the_crystal's_sites_ang": 0.13}, "rigid_opening_with_guests_r2SCAN": {"columns": ["opening_ang", "energy_J_per_m2", "traction_GPa"], "rows": ["0 | 0.0 | 0.82", "0.25 | 0.391 | 24.2", "0.38 | 0.726 | 26.3", "0.45 | 0.91 | 26.0", "0.65 | 1.397 | 22.0", "0.9 | 1.867 | 15.5", "1.4 | 2.404 | 6.84", "2.2 | 2.748 | 2.44", "apart | 3.028 | –"]}, "rigid_opening_clean_r2SCAN": {"columns": ["opening_ang", "energy_J_per_m2", "traction_GPa"], "rows": ["0 | 0.0 | -0.44", "0.25 | 0.461 | 29.4", "0.38 | 0.867 | 32.0", "0.45 | 1.091 | 31.7", "0.65 | 1.693 | 27.5", "0.9 | 2.293 | 19.7", "1.4 | 2.967 | 8.1", "2.2 | 3.341 | 2.48", "apart | 3.642 | –"]}, "run_times": ["r²SCAN relaxation of the crystal, in VASP (2 atoms): 165 s on 16 vCPUs (AMD EPYC).", "a search of cuts and their faces on the learned potential PET-MAD (12 atoms): 107 s on 16 vCPUs (AMD EPYC).", "r²SCAN relaxation of a slab, in VASP (12 atoms): 545 s on 16 vCPUs (AMD EPYC).", "r²SCAN trial of moments, in VASP (12 atoms): 229 s on 16 vCPUs (AMD EPYC).", "r²SCAN relaxation of a slab, from a shake, in VASP (12 atoms): 554 s on 16 vCPUs (AMD EPYC).", "a search of faces in a wider cell on the learned potential PET-MAD (48 atoms): 321 s on 16 vCPUs (Intel Xeon).", "r²SCAN relaxation of a slab, in VASP, 2 runs (48 atoms): 872 to 1,933 s each on 32 vCPUs (Intel Xeon).", "r²SCAN trial of moments, in VASP (48 atoms): 2,913 s on 32 vCPUs (Intel Xeon).", "r²SCAN relaxation of a slab, from a shake, in VASP (48 atoms): 5,704 s on 32 vCPUs (AMD EPYC).", "a search of a guest's sites on the learned potential PET-MAD (48 atoms): 98 s on 16 vCPUs (Intel Xeon).", "r²SCAN single point of the closed cell, in VASP, 3 runs (48 atoms): 550 to 1,153 s each on 32 vCPUs (AMD EPYC, Intel Xeon).", "r²SCAN single point of a slab, in VASP, 4 runs (48 atoms): 1,246 to 3,971 s each on 32 vCPUs (AMD EPYC, Intel Xeon).", "r²SCAN single point of a partly opened cut, in VASP, 14 runs (48 atoms): 896 to 1,556 s each on 32 vCPUs (AMD EPYC, Intel Xeon).", "PBEsol relaxation of the crystal, in VASP (2 atoms): 27 s on 16 vCPUs (AMD EPYC).", "PBEsol single point of the closed cell, in VASP, 2 runs (48 atoms): 563 to 704 s each on 32 vCPUs (AMD EPYC).", "PBEsol single point of a slab, in VASP, 4 runs (48 atoms): 696 to 855 s each on 32 vCPUs (AMD EPYC).", "PBEsol single point of a partly opened cut, in VASP, 2 runs (48 atoms): 617 to 762 s each on 32 vCPUs (AMD EPYC, Intel Xeon).", "RPBE relaxation of the crystal, in VASP (2 atoms): 20 s on 16 vCPUs (AMD EPYC).", "RPBE single point of the closed cell, in VASP, 2 runs (48 atoms): 586 to 833 s each on 32 vCPUs (AMD EPYC, Intel Xeon).", "RPBE single point of a slab, in VASP, 4 runs (48 atoms): 908 to 991 s each on 32 vCPUs (AMD EPYC, Intel Xeon).", "RPBE single point of a partly opened cut, in VASP, 2 runs (48 atoms): 935 to 990 s each on 32 vCPUs (AMD EPYC).", "r²SCAN+rVV10 single point of the closed cell, in VASP, 2 runs (48 atoms): 923 to 1,307 s each on 32 vCPUs (AMD EPYC).", "r²SCAN+rVV10 single point of a slab, in VASP, 4 runs (48 atoms): 1,050 to 2,253 s each on 32 vCPUs (AMD EPYC).", "r²SCAN+rVV10 single point of a partly opened cut, in VASP, 2 runs (48 atoms): 1,531 to 1,867 s each on 32 vCPUs (AMD EPYC).", "r²SCAN relaxation of the crystal with its guest, in VASP (48 atoms): 1,972 s on 32 vCPUs (Intel Xeon)."]}